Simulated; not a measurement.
{"formula": "Ca5Sn2As", "space_group": "I4/mcm", "property": "Bader charges", "method": {"name": "r²SCAN, with Bader's analysis of the density", "program": "our DFT code", "known_error": "In our tests on over 100 crystals, our DFT code's and VASP's mean charges of an element differed by 0.01 e in the median, and by about 0.3 e at most, in perchlorates, where our DFT code's match a calculation with all the electrons."}, "notes": ["A Bader charge is not an oxidation state: in a salt it's usually smaller, and in an alloy it also counts how the atoms share the space.", "Our own script averages the atoms' charges, and gives any maximum of the density on a bond between two like atoms of a non-metal or metalloid to those atoms.", "Electrons between the atoms, as in an electride, count as an atom's unless the density has a maximum there.", "The values leave out spin–orbit coupling."], "caution": "The crystal's structure or ground state is in some doubt; see the notes after the results.", "structure": {"cell": {"a": 8.015, "c": 14.829}, "sites": [["Ca", "4c", 0, 0, 0], ["Ca", "16l", 0.17, 0.67, 0.1485], ["Sn", "8h", 0.3729, 0.8729, 0], ["As", "4a", 0, 0, 0.25]], "relaxed_in": "r²SCAN", "starting_structure": "a guess, made by putting other elements into a known structure and scaling its cell"}, "values": {"mean_charges_e": {"Ca": 1.31, "Sn": -1.98, "As": -2.22}, "mean_basin_volumes_Å3": {"Ca": 17.0, "Sn": 46.8, "As": 52.1}, "electrons_outside_the_atoms_per_formula_unit": 0.38}, "ground_state": {"method": "r²SCAN", "program": "our DFT code", "energy_above_hull_meV_per_atom": 93, "magnetic_order": "ferromagnetic", "kind_of_order_is_decided_in_this_method": false}, "notes_on_the_results": {"notes": ["The density has maxima away from the nuclei, whose 0.38 electrons per formula unit belong to no atom.", "The basins leave out 3% of the cell, where the density is under 0.001 electrons per bohr³ or belongs to no atom.", "The remaining notes are on the crystal's structure and ground state.", "The magnetic order is undecided, since a rougher run with opposed spins, which are slight within the atomic spheres, ended near or below parallel spins and wasn't followed up. DFT often gives a metal weak moments that the real one lacks, so this one's may not be real."]}, "run_times": {"this_property": ["Our DFT code, r²SCAN single point with Bader charges (16 atoms, 200 k-points, spin-polarised): 49 s on 16 vCPUs (AMD EPYC)."]}}